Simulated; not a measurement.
{"series": "Thermal ALD from Ni(EtCp)2 and SiH4", "what_changes": "the film or its face", "about": "These values are gathered from the members' own records, and the series may have further members that aren't given here. A pair of members is compared in the methods that have both. The methods disagree on it if two put it in opposite orders, each by more than any stated margin, and it's otherwise too close to tell if one is within that margin. Signs are counted likewise. A percentage is null where the mean size is within the margin. Agreement between methods doesn't show that they're right.", "quantities": [{"quantity": "the lowest temperature at which the precursor by itself goes on depositing its metal, or a carbide, nitride, oxide or phosphide of it, in K", "methods_and_checks": ["Our own mean-field simulations of thermal ALD on one face of the film, every 25 °C from 50 to 650 °C, with rate constants from plane-wave DFT: rev-vdW-DF2's structures and vibrations, and each functional's single points. Doses are 10 Pa of the precursor for 2 s and 100 Pa of each co-reactant for 10 s. optB88-vdW is close kin to rev-vdW-DF2, and RPBE has no dispersion, which can give a molecule a false barrier to landing. The model has only the film's own surface and buries free carbon only where a quantity says so, so it can miss the decomposition that ends a real window. It assumes that by-products never return, so that an uphill cycle can run, that a dose of Si or B limits itself, and that just one layer of a compound film can react in a cycle, and mixes freely. It also assumes that H and a co-reactant's own species don't crowd the precursor's, though in DFT's layers they do. Many windows rest on that, so a note gives rev-vdW-DF2's value with shared crowding where it differs. Each cycle has its own list of steps, whose choice can change a carbon-bearing precursor's growth hundreds of times, and decide whether there is any. A full layer can jam, since a step's products need their whole size in it, which can give a false lack of growth. Growth can be very sensitive to those sizes: making one residue 7% smaller cut one cycle's a hundredfold, and giving fragments that differ only in H their own sizes, in place of one, moved some onsets by over 200 K, in several functionals alike. Growth counts as the film's where it's near its composition, the precursor doesn't go on depositing with its residues, and no one foreign solid stays favoured, with over one atom a nm² of its foreign elements on the face, through all the doses (in unlimited growth, the precursor's) of the last cycle, or of most of the last ones where they swing. One usually is after some dose, so a real film may be impure. Growth doesn't count as self-limited where a longer dose of the precursor, or of a co-reactant with Al or Zn, was found to raise the deposit steeply, to several layers. All four functionals put every checked deposition from a halide, a carbonyl or RuO4 too far uphill, by about half of its enthalpy's mean size, so a lack of growth, or etching, may be false even where they agree. This model missed our pass mark against published processes (70% of each outcome right, and temperatures within 50 K, better than guessing their median and 75% in order). So did an earlier version, whose cases guided its changes. It ran at its own doses, on flat faces, and is fitted to no case, but wasn't built blind to any. Growth counted, self-limited or not, at any temperature that the paper tried, unless one foreign solid stayed favoured. The figures are rev-vdW-DF2's. Its new cases are too few for a pass. Of 6 processes that grew the metal, it grew it in 3, but all of those are just old cases with one more dose. In 6 that grew an oxide or a nitride, it grew no metal, but nothing else either. For 7 precursors, its temperatures of decomposition were a mean 219 K from the published ones (42% of the absolute temperature; +162 K with its sign), or 120 K (23%; +40 K) if their carbon can become graphite, against 85 K for guessing their median. Many of the published ones are only upper bounds, and one is disputed. On the old cases, which are no test of the changes, it grew the metal in 19 of the 24 that did (RPBE in 4, and rev-vdW-DF2 in 2 if every adsorbate crowds every other), and wrongly in 3 of the 11 that didn't. It was off by 78 K (16%; +58 K) in 18 lowest reported temperatures of growth, against 47 K for guessing, and by 267 K (50%; +255 K) in 8 of decomposition, or 126 K (24%; +37 K) with graphite, against 86 K. Temperatures outside 50 to 650 °C count as those ends, and without graphite 9 of the 15 precursors didn't decompose below 650 °C. Most of the processes that grew the metal burn the ligands of Ru, Rh or Ir, and none confirms the model's growth from a chloride, or of a silicide or an aluminide. The model also missed our pass mark on published processes for Co, Cu, Ni, Pt, W and four nitrides, with no silicide or aluminide among them. They were listed beforehand, but the model was then changed after runs on closely related cycles, and a few weren't calculated. In rev-vdW-DF2 it grew the metal in 13 of 15 that did (7 if every adsorbate crowds every other, and 4 in RPBE), though two of those were only a Cu precursor's own decomposition. The count stayed at 13 until more of nitrogen's steps were added, which made it 14, but that came after these results had been seen, so the gain is no test. It grew the metal in just 2 of 12 more that had been set aside as poorer tests. It grew a conducting nitride in 2 of 10 that did, and only from 450 °C. Of 28 that gave an oxide, another nitride or nothing, it wrongly grew the conductor in 11 (4 with that crowding), and nothing in 14. With O₂ or O₃ as the only co-reactant, all 12 processes of Co, Cu, Ni and W really gave oxides, but it gave the metal in 7. It was off by a mean 122 K (23% of the absolute temperature; +89 K with its sign) in 11 lowest reported temperatures of growth, most of all on the nitrides, against 79 K for guessing their median. In 11 temperatures of decomposition, many only bounds and none on Cu or Ni, it was off by 264 K (51%; +264 K), or 135 K (26%; +84 K) with graphite, against 66 K. Those figures count as 650 °C the 2 that didn't grow below that, and the 7 that didn't decompose (1 with graphite)."], "members": [{"member": "NiSi(010)", "note": "No temperature can be given in r²SCAN+rVV10 and RPBE. With shared crowding, 448 K. Any metal from the precursor by itself grows at this compound face's rates, though it would soon cover the face, so such growth may be false. The precursor's carbon has no sink in the model's main runs, so any that stays shuts the face, and limits the growth by assumption. A lack of deposition by the precursor alone, or a window's upper end, is therefore no sign that it's stable. In the other limit, if its carbon can also become graphite with no barrier, which may be too easy, the precursor alone first goes on depositing at 400 °C in rev-vdW-DF2. Only bare C atoms and chains become graphite, so any other fragments can jam the face, and delay that by over 100 K.", "rev-vdW-DF2": 723.0, "optB88-vdW": 473.0}, {"member": "NiSi(111)", "note": "No temperature can be given in RPBE. With shared crowding, none. Any metal from the precursor by itself grows at this compound face's rates, though it would soon cover the face, so such growth may be false. The precursor's carbon has no sink in the model's main runs, so any that stays shuts the face, and limits the growth by assumption. A lack of deposition by the precursor alone, or a window's upper end, is therefore no sign that it's stable. In the other limit, if its carbon can also become graphite with no barrier, which may be too easy, the precursor alone first goes on depositing at 325 °C in rev-vdW-DF2. Only bare C atoms and chains become graphite, so any other fragments can jam the face, and delay that by over 100 K.", "rev-vdW-DF2": 598.0, "r²SCAN+rVV10": 698.0, "optB88-vdW": 573.0}, {"member": "NiSi₂(111)", "note": "No temperature can be given in RPBE. With shared crowding, none. Any metal from the precursor by itself grows at this compound face's rates, though it would soon cover the face, so such growth may be false. The precursor's carbon has no sink in the model's main runs, so any that stays shuts the face, and limits the growth by assumption. A lack of deposition by the precursor alone, or a window's upper end, is therefore no sign that it's stable. In the other limit, if its carbon can also become graphite with no barrier, which may be too easy, the precursor alone first goes on depositing at 150 °C in rev-vdW-DF2. Only bare C atoms and chains become graphite, so any other fragments can jam the face, and delay that by over 100 K. Near or below the simulated amounts of Ni*, DFT's layers rebuild the face or react, so their saturation is unsure, and a real face may go on reacting.", "rev-vdW-DF2": 423.0, "r²SCAN+rVV10": 548.0, "optB88-vdW": 398.0}, {"member": "δ-Ni₂Si(100)", "note": "No temperature can be given in r²SCAN+rVV10 and RPBE. Any metal from the precursor by itself grows at this compound face's rates, though it would soon cover the face, so such growth may be false. At 600 to 625 °C in rev-vdW-DF2 the deposit rises in step with the precursor's dose, though the precursor alone deposits almost nothing. That run has only the shared steps, and may crowd the precursor's own O, N or Si differently, so either result may be false. The precursor's carbon has no sink in the model's main runs, so any that stays shuts the face, and limits the growth by assumption. A lack of deposition by the precursor alone, or a window's upper end, is therefore no sign that it's stable. In the other limit, if its carbon can also become graphite with no barrier, which may be too easy, the precursor alone first goes on depositing at 225 °C in rev-vdW-DF2. Only bare C atoms and chains become graphite, so any other fragments can jam the face, and delay that by over 100 K.", "rev-vdW-DF2": 498.0, "optB88-vdW": 498.0}], "agreement": {"margin": 25.0, "all methods": {"on_each_member's_sign": {"agree": 4, "disagree": 0}, "on_each_pair's_order": {"agree": 4, "disagree": 1, "too_close_to_tell": 1}}, "optB88-vdW against rev-vdW-DF2": {"on_each_member's_sign": {"agree": 4, "disagree": 0}, "on_each_pair's_order": {"agree": 4, "disagree": 1, "too_close_to_tell": 1}, "mean_difference": -75.0, "mean_absolute_difference_as_percent_of_the_mean_size": 13.4, "mean_absolute_difference_in_changes_between_members_as_percent_of_their_mean_size": 75.0}, "r²SCAN+rVV10 against rev-vdW-DF2": {"on_each_member's_sign": {"agree": 2, "disagree": 0}, "on_each_pair's_order": {"agree": 1, "disagree": 0}, "mean_difference": 112.0, "mean_absolute_difference_as_percent_of_the_mean_size": 22.0, "mean_absolute_difference_in_changes_between_members_as_percent_of_their_mean_size": 14.3}}}, {"quantity": "the lowest temperature at which one dose of the precursor by itself leaves a C atom a nm² in broken ligands, in K", "methods_and_checks": ["Our own mean-field simulations of thermal ALD on one face of the film, every 25 °C from 50 to 650 °C, with rate constants from plane-wave DFT: rev-vdW-DF2's structures and vibrations, and each functional's single points. Doses are 10 Pa of the precursor for 2 s and 100 Pa of each co-reactant for 10 s. optB88-vdW is close kin to rev-vdW-DF2, and RPBE has no dispersion, which can give a molecule a false barrier to landing. The model has only the film's own surface and buries free carbon only where a quantity says so, so it can miss the decomposition that ends a real window. It assumes that by-products never return, so that an uphill cycle can run, that a dose of Si or B limits itself, and that just one layer of a compound film can react in a cycle, and mixes freely. It also assumes that H and a co-reactant's own species don't crowd the precursor's, though in DFT's layers they do. Many windows rest on that, so a note gives rev-vdW-DF2's value with shared crowding where it differs. Each cycle has its own list of steps, whose choice can change a carbon-bearing precursor's growth hundreds of times, and decide whether there is any. A full layer can jam, since a step's products need their whole size in it, which can give a false lack of growth. Growth can be very sensitive to those sizes: making one residue 7% smaller cut one cycle's a hundredfold, and giving fragments that differ only in H their own sizes, in place of one, moved some onsets by over 200 K, in several functionals alike. Growth counts as the film's where it's near its composition, the precursor doesn't go on depositing with its residues, and no one foreign solid stays favoured, with over one atom a nm² of its foreign elements on the face, through all the doses (in unlimited growth, the precursor's) of the last cycle, or of most of the last ones where they swing. One usually is after some dose, so a real film may be impure. Growth doesn't count as self-limited where a longer dose of the precursor, or of a co-reactant with Al or Zn, was found to raise the deposit steeply, to several layers. All four functionals put every checked deposition from a halide, a carbonyl or RuO4 too far uphill, by about half of its enthalpy's mean size, so a lack of growth, or etching, may be false even where they agree. This model missed our pass mark against published processes (70% of each outcome right, and temperatures within 50 K, better than guessing their median and 75% in order). So did an earlier version, whose cases guided its changes. It ran at its own doses, on flat faces, and is fitted to no case, but wasn't built blind to any. Growth counted, self-limited or not, at any temperature that the paper tried, unless one foreign solid stayed favoured. The figures are rev-vdW-DF2's. Its new cases are too few for a pass. Of 6 processes that grew the metal, it grew it in 3, but all of those are just old cases with one more dose. In 6 that grew an oxide or a nitride, it grew no metal, but nothing else either. For 7 precursors, its temperatures of decomposition were a mean 219 K from the published ones (42% of the absolute temperature; +162 K with its sign), or 120 K (23%; +40 K) if their carbon can become graphite, against 85 K for guessing their median. Many of the published ones are only upper bounds, and one is disputed. On the old cases, which are no test of the changes, it grew the metal in 19 of the 24 that did (RPBE in 4, and rev-vdW-DF2 in 2 if every adsorbate crowds every other), and wrongly in 3 of the 11 that didn't. It was off by 78 K (16%; +58 K) in 18 lowest reported temperatures of growth, against 47 K for guessing, and by 267 K (50%; +255 K) in 8 of decomposition, or 126 K (24%; +37 K) with graphite, against 86 K. Temperatures outside 50 to 650 °C count as those ends, and without graphite 9 of the 15 precursors didn't decompose below 650 °C. Most of the processes that grew the metal burn the ligands of Ru, Rh or Ir, and none confirms the model's growth from a chloride, or of a silicide or an aluminide. The model also missed our pass mark on published processes for Co, Cu, Ni, Pt, W and four nitrides, with no silicide or aluminide among them. They were listed beforehand, but the model was then changed after runs on closely related cycles, and a few weren't calculated. In rev-vdW-DF2 it grew the metal in 13 of 15 that did (7 if every adsorbate crowds every other, and 4 in RPBE), though two of those were only a Cu precursor's own decomposition. The count stayed at 13 until more of nitrogen's steps were added, which made it 14, but that came after these results had been seen, so the gain is no test. It grew the metal in just 2 of 12 more that had been set aside as poorer tests. It grew a conducting nitride in 2 of 10 that did, and only from 450 °C. Of 28 that gave an oxide, another nitride or nothing, it wrongly grew the conductor in 11 (4 with that crowding), and nothing in 14. With O₂ or O₃ as the only co-reactant, all 12 processes of Co, Cu, Ni and W really gave oxides, but it gave the metal in 7. It was off by a mean 122 K (23% of the absolute temperature; +89 K with its sign) in 11 lowest reported temperatures of growth, most of all on the nitrides, against 79 K for guessing their median. In 11 temperatures of decomposition, many only bounds and none on Cu or Ni, it was off by 264 K (51%; +264 K), or 135 K (26%; +84 K) with graphite, against 66 K. Those figures count as 650 °C the 2 that didn't grow below that, and the 7 that didn't decompose (1 with graphite)."], "members": [{"member": "NiSi(010)", "note": "None up to 923 K in RPBE. Perhaps lower in rev-vdW-DF2, r²SCAN+rVV10 and optB88-vdW. Any metal from the precursor by itself grows at this compound face's rates, though it would soon cover the face, so such growth may be false. The precursor's carbon has no sink in the model's main runs, so any that stays shuts the face, and limits the growth by assumption. A lack of deposition by the precursor alone, or a window's upper end, is therefore no sign that it's stable. In the other limit, if its carbon can also become graphite with no barrier, which may be too easy, the precursor alone first goes on depositing at 400 °C in rev-vdW-DF2. Only bare C atoms and chains become graphite, so any other fragments can jam the face, and delay that by over 100 K.", "rev-vdW-DF2": 323.0, "r²SCAN+rVV10": 323.0, "optB88-vdW": 323.0}, {"member": "NiSi(111)", "note": "None up to 923 K in RPBE. Perhaps lower in rev-vdW-DF2, r²SCAN+rVV10 and optB88-vdW. Any metal from the precursor by itself grows at this compound face's rates, though it would soon cover the face, so such growth may be false. The precursor's carbon has no sink in the model's main runs, so any that stays shuts the face, and limits the growth by assumption. A lack of deposition by the precursor alone, or a window's upper end, is therefore no sign that it's stable. In the other limit, if its carbon can also become graphite with no barrier, which may be too easy, the precursor alone first goes on depositing at 325 °C in rev-vdW-DF2. Only bare C atoms and chains become graphite, so any other fragments can jam the face, and delay that by over 100 K.", "rev-vdW-DF2": 323.0, "r²SCAN+rVV10": 323.0, "optB88-vdW": 323.0}, {"member": "NiSi₂(111)", "note": "None up to 923 K in RPBE. Perhaps lower in rev-vdW-DF2, r²SCAN+rVV10 and optB88-vdW. Any metal from the precursor by itself grows at this compound face's rates, though it would soon cover the face, so such growth may be false. The precursor's carbon has no sink in the model's main runs, so any that stays shuts the face, and limits the growth by assumption. A lack of deposition by the precursor alone, or a window's upper end, is therefore no sign that it's stable. In the other limit, if its carbon can also become graphite with no barrier, which may be too easy, the precursor alone first goes on depositing at 150 °C in rev-vdW-DF2. Only bare C atoms and chains become graphite, so any other fragments can jam the face, and delay that by over 100 K. Near or below the simulated amounts of Ni*, DFT's layers rebuild the face or react, so their saturation is unsure, and a real face may go on reacting.", "rev-vdW-DF2": 323.0, "r²SCAN+rVV10": 323.0, "optB88-vdW": 323.0}, {"member": "δ-Ni₂Si(100)", "note": "None up to 923 K in RPBE. Perhaps lower in rev-vdW-DF2, r²SCAN+rVV10 and optB88-vdW. Any metal from the precursor by itself grows at this compound face's rates, though it would soon cover the face, so such growth may be false. At 600 to 625 °C in rev-vdW-DF2 the deposit rises in step with the precursor's dose, though the precursor alone deposits almost nothing. That run has only the shared steps, and may crowd the precursor's own O, N or Si differently, so either result may be false. The precursor's carbon has no sink in the model's main runs, so any that stays shuts the face, and limits the growth by assumption. A lack of deposition by the precursor alone, or a window's upper end, is therefore no sign that it's stable. In the other limit, if its carbon can also become graphite with no barrier, which may be too easy, the precursor alone first goes on depositing at 225 °C in rev-vdW-DF2. Only bare C atoms and chains become graphite, so any other fragments can jam the face, and delay that by over 100 K.", "rev-vdW-DF2": 323.0, "r²SCAN+rVV10": 323.0, "optB88-vdW": 323.0}], "agreement": {"margin": 25.0, "all methods": {"on_each_member's_sign": {"agree": 4, "disagree": 0}, "on_each_pair's_order": {"agree": 0, "disagree": 0, "too_close_to_tell": 6}}, "r²SCAN+rVV10 against rev-vdW-DF2": {"on_each_member's_sign": {"agree": 4, "disagree": 0}, "on_each_pair's_order": {"agree": 0, "disagree": 0, "too_close_to_tell": 6}, "mean_difference": 0.0, "mean_absolute_difference_as_percent_of_the_mean_size": 0.0, "mean_absolute_difference_in_changes_between_members_as_percent_of_their_mean_size": null}, "optB88-vdW against rev-vdW-DF2": {"on_each_member's_sign": {"agree": 4, "disagree": 0}, "on_each_pair's_order": {"agree": 0, "disagree": 0, "too_close_to_tell": 6}, "mean_difference": 0.0, "mean_absolute_difference_as_percent_of_the_mean_size": 0.0, "mean_absolute_difference_in_changes_between_members_as_percent_of_their_mean_size": null}}}, {"quantity": "the lowest temperature at which the precursor by itself goes on depositing if its carbon can also become graphite with no barrier, in K", "methods_and_checks": ["Our own mean-field simulations of thermal ALD on one face of the film, every 25 °C from 50 to 650 °C, with rate constants from plane-wave DFT: rev-vdW-DF2's structures and vibrations, and each functional's single points. Doses are 10 Pa of the precursor for 2 s and 100 Pa of each co-reactant for 10 s. optB88-vdW is close kin to rev-vdW-DF2, and RPBE has no dispersion, which can give a molecule a false barrier to landing. The model has only the film's own surface and buries free carbon only where a quantity says so, so it can miss the decomposition that ends a real window. It assumes that by-products never return, so that an uphill cycle can run, that a dose of Si or B limits itself, and that just one layer of a compound film can react in a cycle, and mixes freely. It also assumes that H and a co-reactant's own species don't crowd the precursor's, though in DFT's layers they do. Many windows rest on that, so a note gives rev-vdW-DF2's value with shared crowding where it differs. Each cycle has its own list of steps, whose choice can change a carbon-bearing precursor's growth hundreds of times, and decide whether there is any. A full layer can jam, since a step's products need their whole size in it, which can give a false lack of growth. Growth can be very sensitive to those sizes: making one residue 7% smaller cut one cycle's a hundredfold, and giving fragments that differ only in H their own sizes, in place of one, moved some onsets by over 200 K, in several functionals alike. Growth counts as the film's where it's near its composition, the precursor doesn't go on depositing with its residues, and no one foreign solid stays favoured, with over one atom a nm² of its foreign elements on the face, through all the doses (in unlimited growth, the precursor's) of the last cycle, or of most of the last ones where they swing. One usually is after some dose, so a real film may be impure. Growth doesn't count as self-limited where a longer dose of the precursor, or of a co-reactant with Al or Zn, was found to raise the deposit steeply, to several layers. All four functionals put every checked deposition from a halide, a carbonyl or RuO4 too far uphill, by about half of its enthalpy's mean size, so a lack of growth, or etching, may be false even where they agree. This model missed our pass mark against published processes (70% of each outcome right, and temperatures within 50 K, better than guessing their median and 75% in order). So did an earlier version, whose cases guided its changes. It ran at its own doses, on flat faces, and is fitted to no case, but wasn't built blind to any. Growth counted, self-limited or not, at any temperature that the paper tried, unless one foreign solid stayed favoured. The figures are rev-vdW-DF2's. Its new cases are too few for a pass. Of 6 processes that grew the metal, it grew it in 3, but all of those are just old cases with one more dose. In 6 that grew an oxide or a nitride, it grew no metal, but nothing else either. For 7 precursors, its temperatures of decomposition were a mean 219 K from the published ones (42% of the absolute temperature; +162 K with its sign), or 120 K (23%; +40 K) if their carbon can become graphite, against 85 K for guessing their median. Many of the published ones are only upper bounds, and one is disputed. On the old cases, which are no test of the changes, it grew the metal in 19 of the 24 that did (RPBE in 4, and rev-vdW-DF2 in 2 if every adsorbate crowds every other), and wrongly in 3 of the 11 that didn't. It was off by 78 K (16%; +58 K) in 18 lowest reported temperatures of growth, against 47 K for guessing, and by 267 K (50%; +255 K) in 8 of decomposition, or 126 K (24%; +37 K) with graphite, against 86 K. Temperatures outside 50 to 650 °C count as those ends, and without graphite 9 of the 15 precursors didn't decompose below 650 °C. Most of the processes that grew the metal burn the ligands of Ru, Rh or Ir, and none confirms the model's growth from a chloride, or of a silicide or an aluminide. The model also missed our pass mark on published processes for Co, Cu, Ni, Pt, W and four nitrides, with no silicide or aluminide among them. They were listed beforehand, but the model was then changed after runs on closely related cycles, and a few weren't calculated. In rev-vdW-DF2 it grew the metal in 13 of 15 that did (7 if every adsorbate crowds every other, and 4 in RPBE), though two of those were only a Cu precursor's own decomposition. The count stayed at 13 until more of nitrogen's steps were added, which made it 14, but that came after these results had been seen, so the gain is no test. It grew the metal in just 2 of 12 more that had been set aside as poorer tests. It grew a conducting nitride in 2 of 10 that did, and only from 450 °C. Of 28 that gave an oxide, another nitride or nothing, it wrongly grew the conductor in 11 (4 with that crowding), and nothing in 14. With O₂ or O₃ as the only co-reactant, all 12 processes of Co, Cu, Ni and W really gave oxides, but it gave the metal in 7. It was off by a mean 122 K (23% of the absolute temperature; +89 K with its sign) in 11 lowest reported temperatures of growth, most of all on the nitrides, against 79 K for guessing their median. In 11 temperatures of decomposition, many only bounds and none on Cu or Ni, it was off by 264 K (51%; +264 K), or 135 K (26%; +84 K) with graphite, against 66 K. Those figures count as 650 °C the 2 that didn't grow below that, and the 7 that didn't decompose (1 with graphite)."], "members": [{"member": "NiSi(010)", "note": "No temperature can be given in RPBE. With shared crowding, 448 K. Any metal from the precursor by itself grows at this compound face's rates, though it would soon cover the face, so such growth may be false. The precursor's carbon has no sink in the model's main runs, so any that stays shuts the face, and limits the growth by assumption. A lack of deposition by the precursor alone, or a window's upper end, is therefore no sign that it's stable. In the other limit, if its carbon can also become graphite with no barrier, which may be too easy, the precursor alone first goes on depositing at 400 °C in rev-vdW-DF2. Only bare C atoms and chains become graphite, so any other fragments can jam the face, and delay that by over 100 K.", "rev-vdW-DF2": 673.0, "r²SCAN+rVV10": 723.0, "optB88-vdW": 473.0}, {"member": "NiSi(111)", "note": "No temperature can be given in RPBE. With shared crowding, none. Any metal from the precursor by itself grows at this compound face's rates, though it would soon cover the face, so such growth may be false. The precursor's carbon has no sink in the model's main runs, so any that stays shuts the face, and limits the growth by assumption. A lack of deposition by the precursor alone, or a window's upper end, is therefore no sign that it's stable. In the other limit, if its carbon can also become graphite with no barrier, which may be too easy, the precursor alone first goes on depositing at 325 °C in rev-vdW-DF2. Only bare C atoms and chains become graphite, so any other fragments can jam the face, and delay that by over 100 K.", "rev-vdW-DF2": 598.0, "r²SCAN+rVV10": 698.0, "optB88-vdW": 573.0}, {"member": "NiSi₂(111)", "note": "No temperature can be given in RPBE. With shared crowding, none. Any metal from the precursor by itself grows at this compound face's rates, though it would soon cover the face, so such growth may be false. The precursor's carbon has no sink in the model's main runs, so any that stays shuts the face, and limits the growth by assumption. A lack of deposition by the precursor alone, or a window's upper end, is therefore no sign that it's stable. In the other limit, if its carbon can also become graphite with no barrier, which may be too easy, the precursor alone first goes on depositing at 150 °C in rev-vdW-DF2. Only bare C atoms and chains become graphite, so any other fragments can jam the face, and delay that by over 100 K. Near or below the simulated amounts of Ni*, DFT's layers rebuild the face or react, so their saturation is unsure, and a real face may go on reacting.", "rev-vdW-DF2": 423.0, "r²SCAN+rVV10": 548.0, "optB88-vdW": 398.0}, {"member": "δ-Ni₂Si(100)", "note": "No temperature can be given in RPBE. Any metal from the precursor by itself grows at this compound face's rates, though it would soon cover the face, so such growth may be false. At 600 to 625 °C in rev-vdW-DF2 the deposit rises in step with the precursor's dose, though the precursor alone deposits almost nothing. That run has only the shared steps, and may crowd the precursor's own O, N or Si differently, so either result may be false. The precursor's carbon has no sink in the model's main runs, so any that stays shuts the face, and limits the growth by assumption. A lack of deposition by the precursor alone, or a window's upper end, is therefore no sign that it's stable. In the other limit, if its carbon can also become graphite with no barrier, which may be too easy, the precursor alone first goes on depositing at 225 °C in rev-vdW-DF2. Only bare C atoms and chains become graphite, so any other fragments can jam the face, and delay that by over 100 K.", "rev-vdW-DF2": 498.0, "r²SCAN+rVV10": 748.0, "optB88-vdW": 498.0}], "agreement": {"margin": 25.0, "all methods": {"on_each_member's_sign": {"agree": 4, "disagree": 0}, "on_each_pair's_order": {"agree": 3, "disagree": 2, "too_close_to_tell": 1}}, "r²SCAN+rVV10 against rev-vdW-DF2": {"on_each_member's_sign": {"agree": 4, "disagree": 0}, "on_each_pair's_order": {"agree": 3, "disagree": 1, "too_close_to_tell": 2}, "mean_difference": 131.0, "mean_absolute_difference_as_percent_of_the_mean_size": 24.0, "mean_absolute_difference_in_changes_between_members_as_percent_of_their_mean_size": 73.5}, "optB88-vdW against rev-vdW-DF2": {"on_each_member's_sign": {"agree": 4, "disagree": 0}, "on_each_pair's_order": {"agree": 4, "disagree": 1, "too_close_to_tell": 1}, "mean_difference": -62.5, "mean_absolute_difference_as_percent_of_the_mean_size": 11.4, "mean_absolute_difference_in_changes_between_members_as_percent_of_their_mean_size": 70.6}}}, {"quantity": "the width of the film's window of self-limited growth up to 400 °C, in K (25 for each temperature in it)", "methods_and_checks": ["Our own mean-field simulations of thermal ALD on one face of the film, every 25 °C from 50 to 650 °C, with rate constants from plane-wave DFT: rev-vdW-DF2's structures and vibrations, and each functional's single points. Doses are 10 Pa of the precursor for 2 s and 100 Pa of each co-reactant for 10 s. optB88-vdW is close kin to rev-vdW-DF2, and RPBE has no dispersion, which can give a molecule a false barrier to landing. The model has only the film's own surface and buries free carbon only where a quantity says so, so it can miss the decomposition that ends a real window. It assumes that by-products never return, so that an uphill cycle can run, that a dose of Si or B limits itself, and that just one layer of a compound film can react in a cycle, and mixes freely. It also assumes that H and a co-reactant's own species don't crowd the precursor's, though in DFT's layers they do. Many windows rest on that, so a note gives rev-vdW-DF2's value with shared crowding where it differs. Each cycle has its own list of steps, whose choice can change a carbon-bearing precursor's growth hundreds of times, and decide whether there is any. A full layer can jam, since a step's products need their whole size in it, which can give a false lack of growth. Growth can be very sensitive to those sizes: making one residue 7% smaller cut one cycle's a hundredfold, and giving fragments that differ only in H their own sizes, in place of one, moved some onsets by over 200 K, in several functionals alike. Growth counts as the film's where it's near its composition, the precursor doesn't go on depositing with its residues, and no one foreign solid stays favoured, with over one atom a nm² of its foreign elements on the face, through all the doses (in unlimited growth, the precursor's) of the last cycle, or of most of the last ones where they swing. One usually is after some dose, so a real film may be impure. Growth doesn't count as self-limited where a longer dose of the precursor, or of a co-reactant with Al or Zn, was found to raise the deposit steeply, to several layers. All four functionals put every checked deposition from a halide, a carbonyl or RuO4 too far uphill, by about half of its enthalpy's mean size, so a lack of growth, or etching, may be false even where they agree. This model missed our pass mark against published processes (70% of each outcome right, and temperatures within 50 K, better than guessing their median and 75% in order). So did an earlier version, whose cases guided its changes. It ran at its own doses, on flat faces, and is fitted to no case, but wasn't built blind to any. Growth counted, self-limited or not, at any temperature that the paper tried, unless one foreign solid stayed favoured. The figures are rev-vdW-DF2's. Its new cases are too few for a pass. Of 6 processes that grew the metal, it grew it in 3, but all of those are just old cases with one more dose. In 6 that grew an oxide or a nitride, it grew no metal, but nothing else either. For 7 precursors, its temperatures of decomposition were a mean 219 K from the published ones (42% of the absolute temperature; +162 K with its sign), or 120 K (23%; +40 K) if their carbon can become graphite, against 85 K for guessing their median. Many of the published ones are only upper bounds, and one is disputed. On the old cases, which are no test of the changes, it grew the metal in 19 of the 24 that did (RPBE in 4, and rev-vdW-DF2 in 2 if every adsorbate crowds every other), and wrongly in 3 of the 11 that didn't. It was off by 78 K (16%; +58 K) in 18 lowest reported temperatures of growth, against 47 K for guessing, and by 267 K (50%; +255 K) in 8 of decomposition, or 126 K (24%; +37 K) with graphite, against 86 K. Temperatures outside 50 to 650 °C count as those ends, and without graphite 9 of the 15 precursors didn't decompose below 650 °C. Most of the processes that grew the metal burn the ligands of Ru, Rh or Ir, and none confirms the model's growth from a chloride, or of a silicide or an aluminide. The model also missed our pass mark on published processes for Co, Cu, Ni, Pt, W and four nitrides, with no silicide or aluminide among them. They were listed beforehand, but the model was then changed after runs on closely related cycles, and a few weren't calculated. In rev-vdW-DF2 it grew the metal in 13 of 15 that did (7 if every adsorbate crowds every other, and 4 in RPBE), though two of those were only a Cu precursor's own decomposition. The count stayed at 13 until more of nitrogen's steps were added, which made it 14, but that came after these results had been seen, so the gain is no test. It grew the metal in just 2 of 12 more that had been set aside as poorer tests. It grew a conducting nitride in 2 of 10 that did, and only from 450 °C. Of 28 that gave an oxide, another nitride or nothing, it wrongly grew the conductor in 11 (4 with that crowding), and nothing in 14. With O₂ or O₃ as the only co-reactant, all 12 processes of Co, Cu, Ni and W really gave oxides, but it gave the metal in 7. It was off by a mean 122 K (23% of the absolute temperature; +89 K with its sign) in 11 lowest reported temperatures of growth, most of all on the nitrides, against 79 K for guessing their median. In 11 temperatures of decomposition, many only bounds and none on Cu or Ni, it was off by 264 K (51%; +264 K), or 135 K (26%; +84 K) with graphite, against 66 K. Those figures count as 650 °C the 2 that didn't grow below that, and the 7 that didn't decompose (1 with graphite)."], "members": [{"member": "NiSi(010)", "note": "Any metal from the precursor by itself grows at this compound face's rates, though it would soon cover the face, so such growth may be false. The precursor's carbon has no sink in the model's main runs, so any that stays shuts the face, and limits the growth by assumption. A lack of deposition by the precursor alone, or a window's upper end, is therefore no sign that it's stable. In the other limit, if its carbon can also become graphite with no barrier, which may be too easy, the precursor alone first goes on depositing at 400 °C in rev-vdW-DF2. Only bare C atoms and chains become graphite, so any other fragments can jam the face, and delay that by over 100 K. Growth counts as self-limited at 350 °C in optB88-vdW, though it's unlimited at a lower temperature. Only thresholds tell the two apart, so it may still rise in step with the dose. At 375 to 400 °C in rev-vdW-DF2 the cycles don't settle, but swing, and their mean is given. Such swings need the model's uniform layer, and may not be real.", "rev-vdW-DF2": 0.0, "r²SCAN+rVV10": 0.0, "optB88-vdW": 0.0, "RPBE": 0.0}, {"member": "NiSi(111)", "note": "With shared crowding, 175 K. At 175 °C in optB88-vdW the deposit's ratio of Si to Ni is over an eighth off 1, so some or all of it is another silicide or the metal, though it counts as NiSi. Any metal from the precursor by itself grows at this compound face's rates, though it would soon cover the face, so such growth may be false. The precursor's carbon has no sink in the model's main runs, so any that stays shuts the face, and limits the growth by assumption. A lack of deposition by the precursor alone, or a window's upper end, is therefore no sign that it's stable. In the other limit, if its carbon can also become graphite with no barrier, which may be too easy, the precursor alone first goes on depositing at 325 °C in rev-vdW-DF2. Only bare C atoms and chains become graphite, so any other fragments can jam the face, and delay that by over 100 K. At 275 °C in optB88-vdW the cycles don't settle, but swing, and their mean is given. Such swings need the model's uniform layer, and may not be real. In rev-vdW-DF2 at 175 to 225 °C a dose converts or removes nearly all of the main solid in the one layer within reach, so with a deeper reach it might go on.", "rev-vdW-DF2": 50.0, "r²SCAN+rVV10": 0.0, "optB88-vdW": 100.0, "RPBE": 0.0}, {"member": "NiSi₂(111)", "note": "Any metal from the precursor by itself grows at this compound face's rates, though it would soon cover the face, so such growth may be false. The precursor's carbon has no sink in the model's main runs, so any that stays shuts the face, and limits the growth by assumption. A lack of deposition by the precursor alone, or a window's upper end, is therefore no sign that it's stable. In the other limit, if its carbon can also become graphite with no barrier, which may be too easy, the precursor alone first goes on depositing at 150 °C in rev-vdW-DF2. Only bare C atoms and chains become graphite, so any other fragments can jam the face, and delay that by over 100 K. Growth counts as self-limited at 500 to 525 °C in r²SCAN+rVV10, though it's unlimited at a lower temperature. Only thresholds tell the two apart, so it may still rise in step with the dose. At 100 °C in optB88-vdW, where no growth is given, Ni starts to deposit within 200 more cycles, though perhaps not as the pure film. A functional was run so long at one temperature at most, so growth may start late at others too. Near or below the simulated amounts of Ni*, DFT's layers rebuild the face or react, so their saturation is unsure, and a real face may go on reacting.", "rev-vdW-DF2": 0.0, "r²SCAN+rVV10": 0.0, "optB88-vdW": 0.0, "RPBE": 0.0}, {"member": "δ-Ni₂Si(100)", "note": "Any metal from the precursor by itself grows at this compound face's rates, though it would soon cover the face, so such growth may be false. At 600 to 625 °C in rev-vdW-DF2 the deposit rises in step with the precursor's dose, though the precursor alone deposits almost nothing. That run has only the shared steps, and may crowd the precursor's own O, N or Si differently, so either result may be false. The precursor's carbon has no sink in the model's main runs, so any that stays shuts the face, and limits the growth by assumption. A lack of deposition by the precursor alone, or a window's upper end, is therefore no sign that it's stable. In the other limit, if its carbon can also become graphite with no barrier, which may be too easy, the precursor alone first goes on depositing at 225 °C in rev-vdW-DF2. Only bare C atoms and chains become graphite, so any other fragments can jam the face, and delay that by over 100 K. Growth counts as self-limited at 425 to 550 °C in rev-vdW-DF2, though it's unlimited at a lower temperature. Only thresholds tell the two apart, so it may still rise in step with the dose. Near or below the simulated amounts of Si*, DFT's layers rebuild the face or react, so their saturation is unsure, and a real face may go on reacting.", "rev-vdW-DF2": 0.0, "r²SCAN+rVV10": 0.0, "optB88-vdW": 0.0, "RPBE": 0.0}], "agreement": {"margin": 25.0, "all methods but RPBE": {"on_each_member's_sign": {"agree": 0, "disagree": 0, "too_close_to_tell": 4}, "on_each_pair's_order": {"agree": 0, "disagree": 0, "too_close_to_tell": 6}}, "all methods": {"on_each_member's_sign": {"agree": 0, "disagree": 0, "too_close_to_tell": 4}, "on_each_pair's_order": {"agree": 0, "disagree": 0, "too_close_to_tell": 6}}, "r²SCAN+rVV10 against rev-vdW-DF2": {"on_each_member's_sign": {"agree": 0, "disagree": 0, "too_close_to_tell": 4}, "on_each_pair's_order": {"agree": 0, "disagree": 0, "too_close_to_tell": 6}, "mean_difference": -12.5, "mean_absolute_difference_as_percent_of_the_mean_size": null, "mean_absolute_difference_in_changes_between_members_as_percent_of_their_mean_size": null}, "optB88-vdW against rev-vdW-DF2": {"on_each_member's_sign": {"agree": 1, "disagree": 0, "too_close_to_tell": 3}, "on_each_pair's_order": {"agree": 3, "disagree": 0, "too_close_to_tell": 3}, "mean_difference": 12.5, "mean_absolute_difference_as_percent_of_the_mean_size": null, "mean_absolute_difference_in_changes_between_members_as_percent_of_their_mean_size": null}, "RPBE against rev-vdW-DF2": {"on_each_member's_sign": {"agree": 0, "disagree": 0, "too_close_to_tell": 4}, "on_each_pair's_order": {"agree": 0, "disagree": 0, "too_close_to_tell": 6}, "mean_difference": -12.5, "mean_absolute_difference_as_percent_of_the_mean_size": null, "mean_absolute_difference_in_changes_between_members_as_percent_of_their_mean_size": null}}}]}